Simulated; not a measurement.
{"reaction": "SiH(N(CH3)2)3 + O → SiH(N(CH2)(CH3))(N(CH3)2)2 + OH", "what": "Abstraction in the gas: O takes H from C.", "about": "One reaction of two uncharged molecules in the gas. The first is a precursor for atomic layer or chemical vapour deposition, a fragment of one or the product of its earlier exchanges, and the other a co-reactant, etchant, by-product or radical that it may meet. Such reactions run where doses overlap, and are only analogues of those on a surface. The reaction was listed by rule, so the same pair may react faster in another way, and its molecules may never have been made. Each is taken as a monomer, though some, such as BH3 and many of Al's, dimerise. Formulas show which atoms are joined, and no multiple bonds.", "method": {"program": "PySCF 2.15.1, in Gaussian basis sets with density fitting. Elements beyond Kr have scalar-relativistic core potentials, and lighter ones no relativity.", "search": "The learned potential OrbMol-v2 searched each molecule's shapes, conformers and spins. It sought the path from random guesses with the bonds half made, and by drawing the free molecules together, and followed each saddle down on both sides. Isomers of one complex are taken to interconvert freely.", "structures": "The lowest few forms of each molecule and the lowest path's saddles were relaxed in ωB97X-D3(BJ), in def2-TZVP with def2-SVP on C and H. So were that path's intermediates, and the reactants' complex and the deepest one where the potential binds them by over 34 kJ/mol, in one whole spin. That functional also gave the harmonic vibrations (by finite differences), the dipoles, the Mayer bond orders and the Hirshfeld charges, whose free atoms are spherical, spin-restricted Hartree–Fock ones.", "energies": "Single points on those structures in def2-TZVPD, with no counterpoise correction. ωB97M-V is the main method, and each molecule has the spin that is lowest in it. Open shells are unrestricted, and so is a singlet saddle, pair's complex or molecule with a partly filled d shell, where ωB97X-D3(BJ) finds that lower. Those states were tested for stability only in that functional, from which the others start. The d⁰ molecules of Cr, Ru and Os were tested too, unless a doubt says otherwise, but are taken as open shells only where all four functionals prefer that by 8 kJ/mol or more, since exact exchange favours it. Other singlet molecules are restricted and untested. r²SCAN has no exact exchange, and usually puts barriers too low. Spin–orbit coupling is left out, but for the levels of free O, OH and halogen atoms, which are from separate first-order PBE0 runs in our DFT code.", "thermal_terms": "Ideal gases at 1 bar, of rigid rotors with unscaled harmonic vibrations, each in one conformer. The entropy of modes under about 100 cm⁻¹ is damped by Grimme's formula. All the methods share these terms.", "rates": "Transition-state theory from the free reactants over each saddle, with Eckart's tunnelling. That is in series with their meeting, as hard spheres 5 Å across, and with the products' parting, by detailed balance with such a meeting (or for a single product, with its falling apart at kT/h). They're forward rates, in the limit of high pressure, with any complex in a steady state. An error of 10 kJ/mol changes one eightfold at 300 °C. The shared entropies' error can be tenfold too, and isn't in the spread."}, "known_errors": ["Against measurements on small molecules, ωB97M-V missed three of our five marks. Its reaction enthalpies are off by 7 kJ/mol on average (8%) in 27 cases with no transition metal, which passed, and by 20 (24%) in 14 with one, which missed. Its 16 rates of abstraction are off threefold on average, which passed. Its 12 other rates are off twentyfold, and their changes between like cases by 106%, which missed. The worst are its only two of transition metals: Ti(NMe2)4 with NH3 is ten million times too slow, for no known reason, and Fe(CO)4 with H2, which changes spin, 20,000 times too fast. Its 20 activation energies are off by 7 kJ/mol (42%), which missed. In that order CCSD(T), which lacks that Ti case, is off by 6%, 16%, elevenfold, eightfold and 21%. Four more cases have no calculated rate. Nearly all the rates are of silanes and germanes, and none is of Mo, W, Ru, Rh or Ir, nor of an exchange between centres, a silylation, an addition to an oxo or a transfer of O.", "In 47 random cases with a rate, most of them small, a separate search from other random starts gave one over ten times higher in 1 (2%), by 300,000 times, and over ten times lower in 2.", "DFT refines only the potential's lowest saddle for a stage, unless that fails. "], "molecules": {"SiH(N(CH3)2)3": {"spin": "singlet", "reacting_bonds": ["C–H 1.10 Å, order 0.95"], "charges_e": ["C -0.06"], "dipole_D": 1.03, "symmetry_number": 3}, "O": {"spin": "triplet", "dipole_D": 0.0, "symmetry_number": 1}, "SiH(N(CH2)(CH3))(N(CH3)2)2": {"spin": "doublet", "dipole_D": 0.51, "symmetry_number": 1}, "OH": {"spin": "doublet", "reacting_bonds": ["O–H 0.98 Å, order 0.99"], "charges_e": ["O -0.17"], "dipole_D": 1.75, "symmetry_number": 1}}, "reaction_enthalpy_at_298_K_kJ_mol": {"ωB97M-V": -51.2, "PW6B95-D3(BJ)": -52.6, "PBE0-D3(BJ)": -56.7, "r²SCAN-D4": -72.9, "range": "21.7 kJ/mol, 37% of their mean size", "signs": "agree"}, "of_which_zero_point_kJ_mol": -13.4, "reaction_entropy_at_298_K_J_mol_K": 35.5, "ωB97M-V_reaction_free_energy_at_1_bar_kJ_mol": {"100 °C": -64.6, "200 °C": -68.6, "300 °C": -72.7, "400 °C": -76.9}, "paths": [{"whole_spin": "triplet", "tries": 224, "path": "The lowest found. A lower one may exist.", "stages": [{"saddle_between": "the reactants' complex and the products' complex, by descents in DFT", "imaginary_mode_cm-1": "162i", "enthalpy_over_the_free_reactants_at_298_K_kJ_mol": {"ωB97M-V": -6.7, "PW6B95-D3(BJ)": -20.4, "PBE0-D3(BJ)": -20.5, "r²SCAN-D4": -41.1, "range": "34.4 kJ/mol, 155% of their mean size", "signs": "agree"}, "of_which_zero_point_kJ_mol": -2.2, "entropy_at_298_K_J_mol_K": -105.9, "parting": ["C–H 1.13 Å, order 0.87"], "forming": ["O–H 1.76 Å, order 0.10"], "charge_on_the_first_reactants_atoms_e": 0.05, "spin_on_them": 0.19, "structure_Å": "C 0.00 0.00 0.00; H -0.47 0.45 -0.92; H -0.58 -0.90 0.24; H -0.13 0.75 0.80; N 1.38 -0.32 -0.22; C 2.25 0.83 -0.35; H 2.23 1.46 0.56; H 1.96 1.46 -1.21; H 3.29 0.50 -0.51; Si 1.97 -1.92 -0.45; H 2.96 -2.29 0.61; N 2.78 -1.97 -1.95; C 3.69 -3.06 -2.25; H 3.97 -3.58 -1.32; H 4.61 -2.70 -2.73; H 3.23 -3.81 -2.92; C 2.40 -1.19 -3.11; H 1.91 -1.82 -3.89; H 3.28 -0.71 -3.58; H 1.70 -0.40 -2.83; N 0.70 -3.07 -0.32; C -0.23 -3.29 -1.41; H 0.20 -2.91 -2.35; H -1.20 -2.79 -1.25; H -0.42 -4.37 -1.55; C 0.26 -3.59 0.95; H 1.03 -3.42 1.72; H 0.08 -4.68 0.89; H -0.68 -3.12 1.31; O -0.70 0.65 -2.66"}], "lowest_complexes_found": [{"what": "the products' complex", "enthalpy_over_the_free_reactants_at_298_K_kJ_mol": {"ωB97M-V": -76.0, "PW6B95-D3(BJ)": -80.6, "PBE0-D3(BJ)": -83.9, "r²SCAN-D4": -101.5, "range": "25.5 kJ/mol, 30% of their mean size", "signs": "agree"}, "entropy_at_298_K_J_mol_K": -104.6, "parting": ["C–H 2.02 Å, order 0.17"], "forming": ["O–H 1.00 Å, order 0.90"], "charge_on_the_first_reactants_atoms_e": 0.19, "spin_on_them": 1.01}]}], "rates": {"°C": [100, 200, 300, 400], "log10_rate_constant_cm3_per_molecule_and_s": {"ωB97M-V": [-11.1, -11.2, -11.3, -11.3], "PW6B95-D3(BJ)": [-9.5, -9.8, -10.1, -10.2], "PBE0-D3(BJ)": [-9.5, -9.8, -10.0, -10.2], "r²SCAN-D4": [-9.2, -9.2, -9.2, -9.2], "range": [1.9, 2.0, 2.1, 2.1]}, "ωB97M-V_log10_chance_per_collision": [-1.9, -2.0, -2.1, -2.2], "ωB97M-V_limited_at_300_°C_by": "a saddle", "ωB97M-V_tunnelling_factor_at_the_highest_saddle": [1.0, 1.0, 1.0, 1.0]}, "doubts": ["Some of these results are doubtful; see the notes after them."], "notes_on_the_results": {"doubts": ["Its highest saddle lies below the free reactants in electronic energy, where transition-state theory overstates the rate. No barrier was sought on the way into the complex before it."]}, "run_times": ["search over shapes, conformers and spins, with the learned potential OrbMol-v2, 2 runs (28 to 29 atoms): 83 to 112 s each on 16 vCPUs (AMD EPYC).", "ωB97X-D3(BJ) relaxations and vibrations, and single points in four functionals, in PySCF, 2 runs (28 to 29 atoms): 1,733 to 2,959 s each on 16 vCPUs (AMD EPYC).", "ωB97X-D3(BJ) relaxations and vibrations, and single points in four functionals, in PySCF, 2 runs (1 to 2 atoms): 5 to 7 s each on 4 vCPUs (AMD EPYC).", "search over shapes, conformers and spins, with the learned potential OrbMol-v2 (2 atoms): 9 s on 4 vCPUs (Intel Xeon).", "search for a reaction's path, with the learned potential OrbMol-v2, 2 runs (30 atoms): 1,800 to 1,933 s each on 16 vCPUs (AMD EPYC).", "ωB97X-D3(BJ) saddle search and vibrations, and single points in four functionals, in PySCF (30 atoms): 11,116 s on 16 vCPUs (AMD EPYC).", "ωB97X-D3(BJ) relaxation of a complex, its vibrations, and single points in four functionals, in PySCF (30 atoms): 4,424 s on 16 vCPUs (Intel Xeon).", "ωB97X-D3(BJ) relaxation of a complex, in PySCF (30 atoms): 3,294 s on 16 vCPUs (Intel Xeon)."]}